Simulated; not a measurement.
{"film": "amorphous In–Ga oxide (In:Ga = 1:2)", "defect": "an added N₂ molecule", "method": "Plane-wave PAW DFT in our DFT code, at the one k-point (¼, ¼, ¼) and at the film's own fixed lattice. r²SCAN found the structures, with the middle of a smooth cutoff at 330 eV in the searches and then at 540 eV. HSE06, DD-PBE0 and HISS are single points at those structures, at 510 eV. DD-PBE0 has 1/ε∞ = 0.284 of exact exchange, by the film's calculated ε∞, and HISS is a double range-separated hybrid. An even number of electrons was relaxed without spin, and then tested for a lower magnetic state in r²SCAN, but not in the hybrids. \"HSE06, relaxed\" is no single point, but has each structure converged again in HSE06. At each charge DFT relaxed starting structures about the site. Where a first round of those gave a form of the wanted sort, with an even number of electrons, a learned potential proposed more. The lowest form of that sort was taken, which needn't be the lowest in the cell. Where hops were searched, it then settled, step by step, into any lower minimum that it reaches with its charge kept, either over less than 0.2 eV or, if that minimum is no hop away, by a way no higher than its lowest hop. The film wasn't annealed about it. Only whole, neutral N₂ was searched. The first starts lay within about 3.5 Å of the chosen O, and were followed wherever they relaxed to. No dispersion correction was added, which would lower a molecule's energy in the film. Its turning and rattling are treated as harmonic vibrations, which is crude in a wide void. A hop moves the defect by over 1.5 Å, or changes which anions are bonded to each other. It keeps its charge all the way, and in r²SCAN has a barrier back of at least 0.15 eV. Ways on which the charge leaves for a band weren't aimed at, and don't count. A hop may only cross the void that it's in, and leaving that can take several times as much, so the lowest doesn't show how mobile it is. It starts beside its cell's widest void, so the barriers to leaving that are probably higher than those between narrower places. A hop's barrier is r²SCAN's highest saddle over the start, with no zero-point energy or correction for images. Where it has several, those within 0.1 eV of that one were tested too, and some lower ones, as where its prefactor is large. Its rate adds the waiting time over any of them that lengthens the wait by a quarter or more in some method. An untested one may still be the slowest. A rate is along that one way, and counts no time in any minimum but the start. A hop's end may fall further. A single hop may be undone, so these aren't the activation energies of diffusion. Rates are from harmonic transition-state theory with quantum modes and no thermal expansion, times Skodje and Truhlar's tunnelling factor for a parabolic barrier. A prefactor is one saddle's rate divided by exp(−barrier/kT), so it includes the zero-point energy, which the barrier leaves out. Every method's rate has r²SCAN's prefactor, in which any other mode within 15 cm⁻¹ of zero counts as 15. A hop is a site's lowest of its sort in r²SCAN, even where the defect would sooner ionise. A site has no value where none of that sort was converged, and may have none where its search suggests a lower one, so those that have one needn't be typical. Nor has it one in a method in which the hop is shallow, with a filled level at its start or a counted saddle over the conduction edge or within 0.3 eV of it. Of a site's hops that end with the same sort of bonds among anions, only the lowest counts, and none does where a lower way was left unjoined. Two sites that lead to one form and hop count once. Each quantity is over the sites that have it in all the methods shown, if there are at least four, and a method that lacks over a fifth of its sites isn't shown. Any groups are by the metals about the defect's anion at the start.", "film's_making": "The film is modelled by 8 cubic, periodic and stoichiometric cells of 180 atoms, with no surface and no hydrogen of their own. A learned potential cooled each from a melt, at 10 K/ps from 1,900 to 700 K, at no pressure. r²SCAN relaxed the cells to zero pressure, though a cube keeps a shear stress of about 1 GPa, and aged them: it put a vacancy (neutral, and +2) or a proton at each O, or a hydride beside each metal atom, relaxed, undid that and relaxed again, and kept any form that was over 0.04 eV lower with no O–O or metal–metal bond. A wider search can still find lower ones. A sputtered or ALD film isn't made so, and its structure may differ.", "known_errors": {"hops": "At 14 sites of seven such defects in two compositions, r²SCAN's search was repeated with about twice the starts and paths. Two, of F and Cl in an O's place, found lower starts and hadn't ended. Of the others' 14 lowest barriers, eight stayed within 0.05 eV, and six fell, by 3 to 23%, so a lower hop is often missed. Converged again in cells four times as large, in r²SCAN at the lower cutoff, 13 barriers moved by 0.06 eV (root mean square; 4% of their mean), and one of them by about 20%. Another, which moves 26 atoms, didn't converge there. At the same structures, 94 r²SCAN barriers, none of them O₂'s, differed in VASP by 0.05 eV (root mean square; 4% of their mean), and the oxide ion's by 9%. Against the RPA at the same structures, 131 barriers of F, Cl, N₂ and the oxide ion differed by 8% in r²SCAN, 4% in HSE06, 5% in DD-PBE0 and 14% in HISS (root mean squares, over their mean of 1.3 eV). These defects' prefactors weren't tested, and nor was the harmonic approximation."}, "lab_check": {"hops": "We know of no measured barrier or rate that is surely this defect's, so these values are unchecked."}, "density_g/cm³": 5.82, "sites": "8 in 8 cells, each an O that was chosen beside its cell's widest void", "sites_at_which_a_hop_was_found,_by_charge": {"0": 7}, "the barrier of the lowest hop found at charge 0 (N₂ moves to another place), in eV": {"sites": 7, "mean": {"r²SCAN": 1.67, "HSE06": 1.71, "DD-PBE0": 1.72, "HISS": 1.81, "HSE06, relaxed": 1.7}, "standard_deviation": {"r²SCAN": 0.7, "HSE06": 0.71, "DD-PBE0": 0.72, "HISS": 0.77, "HSE06, relaxed": 0.7}, "least": {"r²SCAN": 0.56, "HSE06": 0.58, "DD-PBE0": 0.58, "HISS": 0.59, "HSE06, relaxed": 0.58}, "most": {"r²SCAN": 2.75, "HSE06": 2.7, "DD-PBE0": 2.71, "HISS": 2.8, "HSE06, relaxed": 2.68}}, "log10 of the rate per second of the lowest hop found at charge 0 (N₂ moves to another place), at 100 °C": {"sites": 7, "mean": {"r²SCAN": -9.8, "HSE06": -10.3, "DD-PBE0": -10.5, "HISS": -11.7, "HSE06, relaxed": -10.2}, "standard_deviation": {"r²SCAN": 9.5, "HSE06": 9.5, "DD-PBE0": 9.6, "HISS": 10.3, "HSE06, relaxed": 9.4}}, "log10 of the rate per second of the lowest hop found at charge 0 (N₂ moves to another place), at 250 °C": {"sites": 7, "mean": {"r²SCAN": -3.3, "HSE06": -3.7, "DD-PBE0": -3.8, "HISS": -4.7, "HSE06, relaxed": -3.6}, "standard_deviation": {"r²SCAN": 6.8, "HSE06": 6.8, "DD-PBE0": 6.8, "HISS": 7.3, "HSE06, relaxed": 6.7}}, "log10 of the rate per second of the lowest hop found at charge 0 (N₂ moves to another place), at 400 °C": {"sites": 7, "mean": {"r²SCAN": 0.3, "HSE06": 0.0, "DD-PBE0": -0.1, "HISS": -0.8, "HSE06, relaxed": 0.1}, "standard_deviation": {"r²SCAN": 5.3, "HSE06": 5.3, "DD-PBE0": 5.3, "HISS": 5.7, "HSE06, relaxed": 5.2}}}